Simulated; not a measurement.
{"material": "P2₁/m MoTe₂(001) on R-3m CuRhO₂(10-14)", "family": "metals on semiconductors and insulators", "design": {"substrate": "CuRhO2", "film": "MoTe2 P2_1/m", "fit": 1}, "method": "One abrupt interface between two stoichiometric slabs in vacuum, at 0 K, with the film strained to the substrate. Indices are on the axes of each space group's standard setting. Each crystal was relaxed beforehand in r²SCAN+rVV10 in VASP. The learned potential PET-MAD ranked its faces and endings, and with D3 chose the arrangement, and but for magnetic metals and some other magnets set the film's thinning and inner displacements and each slab's far face, which DFT holds as they are. r²SCAN+rVV10 in our DFT code (PAW, 480 eV, dipole correction) relaxed up to 6 Å on each side of the interface, and the same atoms of each slab alone, for up to three pairs of endings. The values are those of the pair with the highest work of separation less the cost of its two cuts, which is the potential's less what the bare slabs gain in DFT. That pair's bare substrate is then looked up in a table, made once beforehand, of the slabs that this library's calculations relaxed for the same cut of that face. The lowest in the same cell and on the same k-mesh is taken, unless one on another mesh, or in a smaller cell that tiles this one, is clearly lower. Any with more paired anions is passed over. The table's slab is run as it stands, in this cell and on this k-mesh, and here it's 0.37 J/m² lower than the search's own. So the work of separation, the substrate's bare levels and the dipole are that slab's. The bare film is the search's own, and may not be its lowest. The film is then joined to that slab again, as it is wherever under 0.5 J/m² of work is left. On that build the new cell ends 0.36 J/m² below the first, so it's reported, and its positions from the learned potential are that placing's. The single points of both bare slabs are then that build's too, as are the bulk runs that line the slabs up. HSE06's edges are from an earlier build, and keep the places that they have there against the middle of r²SCAN+rVV10's gap. Band edges are those of the unstrained bulk crystals in HSE06, plus any spin–orbit shift, lined up by the atoms' potentials in each slab's middle, and followed to the interface along any field there. The spin–orbit shifts of CuRhO₂ are from r²SCAN in VASP.", "check_against_measurements": {"summary": "The barriers were compared with published measurements on 249 pairs, whatever face was measured and with a pair's two barriers related by its measured gap, and were 0.45 eV off for electrons and 0.53 for holes (root mean square), with the largest misses on wide gaps. Their differences between two substrates under one metal beat predicting none, though for electrons only narrowly without the gaps of over 5 eV, but those between two metals on one substrate didn't: they were 0.44 eV off against 0.38, though 70% of those measured at 0.2 eV or more had the right sign. The works were compared with those of 62 pairs, mostly from liquid drops on ceramics or glass and then raised by 28% (the median by which the solid metals' calculated surface energies exceed their liquids' measured surface tensions), and were 0.76 J/m² too high on average, most of all on nitrides, SiC and diamond, and their differences were worse than predicting none (1.04 against 0.54 J/m²). The dipole is unchecked. Where two metals' barriers were calculated to differ by 0.65 eV or more, the measured difference was typically a third of that, so a ranking of metals is the calculation's, and may not hold in real contacts. The 25 electron barriers that were calculated at 0.6 eV or less, with 1.5 eV or more for holes, were 0.5 eV too low on average. About a fifth of the library was added after this comparison: most of its magnets, ordered alloys and semimetals, every crystal of over 24 atoms, and those with Pr, Nd or a noble gas. Eleven electron barriers with those metals, seven of them Cr's, were then 0.77 eV off, or 0.43 without Cr on BN, which was 2.2 eV too low. Three more were stopped unfinished.", "properties": {"electron barrier": {"bar": "missed, with an error in a change of substrate of 0.63 eV, against a bar of 0.40 and 1.31 for predicting no change", "least_change_taken_as_resolved": "0.65 eV"}, "hole barrier": {"bar": "missed, with an error in a change of substrate of 0.80 eV, against a bar of 0.40 and 1.71 for predicting no change", "least_change_taken_as_resolved": "0.8 eV"}}, "failed": {"a barrier's change between two metals on one substrate": "an error of 0.44 eV, against a bar of 0.40 and 0.38 for predicting no change", "work of separation": "an error in a change of 1.04 J/m², against a bar of 0.45 and 0.54 for predicting no change"}}, "known_limit": "Against measurements of liquid metals on crystals with a gap, this method's works of separation did worse than predicting no change. They are those of ideal, clean faces, and can be many times the measured ones, above all on diamond, SiC and nitrides. Our DFT code often warns that a k-mesh, which is shifted off Γ, lacks the crystal's symmetry. For 107 bulk crystals with that warning, the HSE06 gaps were within 0.1 eV of VASP's. Its effect on the slabs is untested.", "warnings": ["Nothing tests how far the two crystals would react in time, or whether this interface could be grown. Other faces, endings or oxygen contents can give very different values."], "caution": "Some of these results are doubtful; see the notes after them.", "substrate": {"formula": "CuRhO2", "space_group": "R-3m", "lattice_lengths_A": [3.072, 3.072, 17.074], "face": "(10-14)", "cells_in_the_ending": 1, "outer_planes_before_relaxing": "O, CuRh at 1.3 Å, O at 2.3 Å, O at 2.6 Å", "on_the_relaxed_bare_face": "each element's outermost atom lies at a depth of 0.0 Å for O, 0.8 Å for Cu and 1.0 Å for Rh", "hse06_gap_eV": 2.27, "r2scan_rvv10_gap_without_spin_orbit_coupling_eV": 1.0, "spin_orbit_coupling_included": true, "bare_ionisation_energy_eV": 6.84, "bare_electron_affinity_eV": 4.58}, "film": {"formula": "MoTe2", "space_group": "P2_1/m", "lattice_lengths_A": [6.331, 3.497, 14.167], "face": "(001)", "cells_in_the_ending": 1, "outer_planes_before_relaxing": "Te, Te at 0.6 Å, Mo₂ at 2.1 Å", "on_the_relaxed_bare_face": "each element's outermost atom lies at a depth of 0.0 Å for Te and 2.0 Å for Mo", "note": "The lattice lengths are the unstrained crystal's, and the bare levels the strained film's.", "bare_work_function_eV": 4.48}, "fit": "2 cells of MoTe₂(001) on 2 of CuRhO₂(10-14), with [100] along [1-210], in 41.2 Å² and 104 atoms; the film is strained by −2.9% and −4.1% in the plane and +5.3% along its normal", "values": {"electron_barrier_eV": 1.16, "hole_barrier_eV": 1.11, "work_of_separation_J_per_m2": 0.48, "shortest_distance_across_A": 3.15, "interface_dipole_eV": -1.25}, "standard_errors": {}, "definitions": {"electron_barrier_eV": "The substrate's conduction edge less the Fermi level.", "hole_barrier_eV": "The Fermi level less the substrate's valence edge.", "work_of_separation_J_per_m2": "The energy to part the interface into two relaxed slabs, with the film still strained.", "shortest_distance_across_A": "The shortest distance between an atom of the substrate and one of the film.", "interface_dipole_eV": "How far joining raises the film's levels against the substrate's, from where a common vacuum level puts them."}, "search": ["the learned potential PET-MAD, with D3's dispersion, relaxed 32 placings of 2 pairs of endings, and has a work of separation of 0.49 J/m² for the first joined cell, against its own bare slabs", "CuRhO₂ ends, before relaxing and in one cell of its face, in O, CuRh at 1.3 Å, O at 2.3 Å, O at 2.6 Å", "MoTe₂ ends, before relaxing and in one cell of its face, in Te, Te at 0.6 Å, Mo₂ at 2.1 Å"], "other_endings": ["with MoTe₂ ending in another arrangement of the same planes, the search's own cells rank 0.00 J/m² behind in the same DFT, and that pair was taken no further"], "bonding": "shortest distance across 3.15 Å (Te–O, the film's atom first); contacts within 1.17 times their covalent radii and 0.7 Å of both atoms' shortest: none", "structure": {"cell_A": [[6.144, 0.0, 0.0], [0.0, 6.706, 0.0], [0.0, 0.0, 50.4]], "symbols": "O Cu Rh O O Cu Rh O O Cu Rh O O Cu Rh O O Cu Rh O O Cu Rh O O Cu Rh O O Cu Rh O O Cu Rh O O Cu Rh O O Cu Rh O O Cu Rh O O Cu Rh O O Cu Rh O O Cu Rh O O Cu Rh O O Cu Rh O O Cu Rh O O Cu Rh O O Cu Rh O Te Te Mo Mo Te Te Te Te Mo Mo Te Te Te Te Mo Mo Te Te Te Te Mo Mo Te Te", "substrate_atoms": 80, "positions_from_the_learned_potential_A": [[6.14, 3.31, 7.38], [1.53, 1.1, 9.07], [1.53, 3.41, 8.48], [1.54, 6.05, 9.5], [3.07, 3.78, 9.81], [6.14, 2.24, 10.82], [6.14, 5.55, 10.68], [6.14, 0.63, 11.71], [1.54, 5.11, 12.0], [1.54, 3.56, 12.97], [1.54, 0.21, 12.97], [1.54, 2.01, 13.94], [3.07, 6.52, 14.26], [0.0, 4.97, 15.23], [0.0, 1.62, 15.23], [0.0, 3.42, 16.19], [1.54, 1.22, 16.52], [1.54, 6.38, 17.48], [1.54, 3.02, 17.48], [1.54, 4.83, 18.45], [3.07, 2.63, 18.78], [0.0, 1.08, 19.74], [0.0, 4.43, 19.74], [0.0, 6.23, 20.71], [1.54, 4.04, 21.03], [1.54, 2.48, 22.0], [1.54, 5.84, 22.0], [1.54, 0.93, 22.97], [3.07, 5.44, 23.29], [0.0, 3.9, 24.29], [6.14, 0.55, 24.25], [6.14, 2.34, 25.24], [1.53, 0.12, 25.51], [1.46, 5.16, 26.28], [1.51, 1.9, 26.56], [1.41, 3.67, 27.38], [3.07, 1.46, 27.78], [0.72, 0.01, 28.56], [6.0, 4.45, 28.42], [1.38, 5.24, 29.4], [3.07, 3.31, 7.38], [4.61, 1.1, 9.07], [4.6, 3.41, 8.48], [4.61, 6.05, 9.5], [6.14, 3.78, 9.81], [3.07, 2.24, 10.82], [3.07, 5.55, 10.68], [3.07, 0.63, 11.71], [4.61, 5.11, 12.0], [4.61, 3.56, 12.97], [4.61, 0.21, 12.97], [4.61, 2.01, 13.94], [6.14, 6.52, 14.26], [3.07, 4.97, 15.23], [3.07, 1.62, 15.23], [3.07, 3.42, 16.19], [4.61, 1.22, 16.52], [4.61, 6.38, 17.48], [4.61, 3.02, 17.48], [4.61, 4.83, 18.45], [6.14, 2.63, 18.78], [3.07, 1.08, 19.74], [3.07, 4.43, 19.74], [3.07, 6.23, 20.71], [4.61, 4.04, 21.03], [4.61, 2.48, 22.0], [4.61, 5.84, 22.0], [4.61, 0.93, 22.97], [6.14, 5.44, 23.29], [3.07, 3.9, 24.29], [3.07, 0.55, 24.25], [3.06, 2.34, 25.24], [4.61, 0.12, 25.51], [4.53, 5.16, 26.28], [4.59, 1.9, 26.56], [4.49, 3.67, 27.38], [0.0, 1.46, 27.78], [3.79, 0.01, 28.56], [2.92, 4.45, 28.42], [4.45, 5.24, 29.4], [2.31, 3.53, 43.02], [5.4, 1.86, 42.49], [1.65, 1.86, 41.02], [3.89, 3.53, 40.83], [0.14, 3.53, 39.38], [3.22, 1.85, 38.83], [0.81, 1.86, 35.69], [3.85, 3.53, 35.13], [1.46, 3.53, 33.7], [5.37, 1.86, 33.51], [2.98, 1.86, 32.07], [6.01, 3.53, 31.51], [2.31, 0.18, 43.02], [5.4, 5.21, 42.49], [1.65, 5.21, 41.02], [3.89, 0.18, 40.83], [0.14, 0.18, 39.38], [3.22, 5.21, 38.83], [0.81, 5.21, 35.69], [3.85, 0.18, 35.13], [1.46, 0.18, 33.7], [5.37, 5.21, 33.51], [2.98, 5.21, 32.07], [6.01, 0.18, 31.51]], "relaxed_positions_A": [[6.14, 3.31, 7.38], [1.53, 1.1, 9.07], [1.53, 3.41, 8.48], [1.54, 6.05, 9.5], [3.07, 3.78, 9.81], [6.14, 2.24, 10.82], [6.14, 5.55, 10.68], [6.14, 0.63, 11.71], [1.54, 5.11, 12.0], [1.54, 3.56, 12.97], [1.54, 0.21, 12.97], [1.54, 2.01, 13.94], [3.07, 6.52, 14.26], [0.0, 4.97, 15.23], [0.0, 1.62, 15.23], [0.0, 3.42, 16.19], [1.54, 1.22, 16.52], [1.54, 6.38, 17.48], [1.54, 3.02, 17.48], [1.54, 4.83, 18.45], [3.07, 2.63, 18.78], [0.0, 1.08, 19.74], [0.0, 4.43, 19.74], [0.0, 6.23, 20.71], [1.54, 4.04, 21.03], [1.54, 2.48, 22.0], [1.54, 5.84, 22.0], [1.54, 0.93, 22.97], [3.07, 5.44, 23.29], [0.0, 3.9, 24.29], [6.14, 0.55, 24.25], [6.14, 2.33, 25.24], [1.53, 0.12, 25.51], [1.45, 5.16, 26.28], [1.52, 1.91, 26.55], [1.43, 3.68, 27.38], [3.07, 1.5, 27.79], [0.73, 0.03, 28.57], [6.01, 4.43, 28.43], [1.41, 5.24, 29.4], [3.07, 3.31, 7.38], [4.61, 1.1, 9.07], [4.6, 3.41, 8.48], [4.61, 6.05, 9.5], [6.14, 3.78, 9.81], [3.07, 2.24, 10.82], [3.07, 5.55, 10.68], [3.07, 0.63, 11.71], [4.61, 5.11, 12.0], [4.61, 3.56, 12.97], [4.61, 0.21, 12.97], [4.61, 2.01, 13.94], [6.14, 6.52, 14.26], [3.07, 4.97, 15.23], [3.07, 1.62, 15.23], [3.07, 3.42, 16.19], [4.61, 1.22, 16.52], [4.61, 6.38, 17.48], [4.61, 3.02, 17.48], [4.61, 4.83, 18.45], [6.14, 2.63, 18.78], [3.07, 1.08, 19.74], [3.07, 4.43, 19.74], [3.07, 6.23, 20.71], [4.61, 4.04, 21.03], [4.61, 2.48, 22.0], [4.61, 5.84, 22.0], [4.61, 0.93, 22.97], [6.14, 5.44, 23.29], [3.08, 3.9, 24.29], [3.07, 0.55, 24.25], [3.07, 2.33, 25.24], [4.61, 0.13, 25.51], [4.56, 5.16, 26.27], [4.59, 1.91, 26.55], [4.5, 3.69, 27.36], [0.0, 1.48, 27.79], [3.78, 0.05, 28.59], [2.94, 4.46, 28.4], [4.46, 5.26, 29.39], [2.73, 3.51, 43.16], [5.82, 1.83, 42.63], [2.08, 1.83, 41.16], [4.31, 3.5, 40.97], [0.56, 3.5, 39.52], [3.65, 1.83, 38.97], [0.84, 1.81, 35.82], [3.86, 3.49, 35.25], [1.47, 3.48, 33.81], [5.38, 1.81, 33.64], [2.99, 1.81, 32.16], [6.01, 3.47, 31.62], [2.73, 0.15, 43.16], [5.82, 5.19, 42.63], [2.08, 5.18, 41.16], [4.31, 0.15, 40.97], [0.56, 0.15, 39.52], [3.65, 5.18, 38.97], [0.83, 5.16, 35.81], [3.86, 0.13, 35.24], [1.47, 0.14, 33.81], [5.39, 5.16, 33.61], [3.0, 5.16, 32.2], [6.01, 0.15, 31.63]], "largest_force_eV_per_A": 0.018}, "notes_on_the_results": {"warnings": ["The slab of CuRhO₂ carries a field, by which its levels are put 0.14 eV lower at the interface than in its middle. The values are less sure for that.", "Alone, the slab of CuRhO₂ has states deep in its gap, as a face that isn't fully reconstructed does. Its bare levels, the dipole and the work may therefore be far from a real surface's, and so may the line-up where the crystals hardly bond.", "MoTe₂ has few states at its Fermi level, which its faces, strain or doping can therefore move, and it's calculated without spin–orbit coupling.", "The joined cell has rearranged, moving an atom of O in CuRhO₂ by 2.4 Å, and another search could end elsewhere.", "Alone, the slab of CuRhO₂ has rearranged, moving an atom of O by 2.4 Å, much as in the joined cell. Its bare levels are that slab's, and the work is measured against it.", "The comparison with measurements had each search's own bare slabs and joined cell, so it doesn't test a work that is found this way."]}, "run_times": ["structure search with the learned potential PET-MAD and D3 (104 atoms): 113 s on 16 vCPUs (Intel Xeon).", "r²SCAN+rVV10 potentials and edges of a bulk crystal in our DFT code (4 atoms): 7 s on 16 vCPUs (AMD EPYC).", "HSE06 band edges of a bulk crystal in our DFT code (4 atoms): 7 s on 16 vCPUs (AMD EPYC).", "r²SCAN+rVV10 relaxation of a slab in our DFT code, 5 runs (24 to 104 atoms): 71 to 1,987 s each on 16 vCPUs (Intel Xeon).", "r²SCAN+rVV10 single point of a slab in our DFT code, 3 runs (80 to 104 atoms): 298 to 725 s each on 60 vCPUs (Intel Xeon).", "r²SCAN+rVV10 single point of a slab in our DFT code, 2 runs (24 atoms): 132 to 139 s each on 16 vCPUs (Intel Xeon).", "r²SCAN+rVV10 single point of the table's slab in our DFT code (80 atoms): 752 s on 60 vCPUs (Intel Xeon).", "r²SCAN+rVV10 single point of a slab in our DFT code, 2 runs (104 atoms): 254 to 457 s each on 60 vCPUs (AMD EPYC, Intel Xeon).", "r²SCAN+rVV10 single point of a slab in our DFT code (80 atoms): 149 s on 32 vCPUs (AMD EPYC).", "r²SCAN+rVV10 single point of a slab in our DFT code (24 atoms): 128 s on 16 vCPUs (Intel Xeon).", "potentials and band edges of a bulk crystal in our DFT code, in r²SCAN+rVV10 (4 atoms): 44 s on 16 vCPUs (Intel Xeon).", "search of a film's placings with the learned potential PET-MAD and D3 (104 atoms): 65 s on 16 vCPUs (AMD EPYC).", "r²SCAN+rVV10 relaxation of a slab in our DFT code (104 atoms): 380 s on 32 vCPUs (AMD EPYC).", "HSE06 band edges of CuRhO₂, at listed points and over the zone, in our DFT code (4 atoms): 11 s on 16 vCPUs (AMD EPYC)."]}